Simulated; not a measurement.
{"series": "Paramagnetic Na on a cation's site, where that cation's formal charge and the defect's charge add to +4, with S = 3/2", "what_changes": "the host or the site, and with them perhaps the atom that holds the spin", "about": "These values are gathered from the members' own records, and the series may have further members that aren't given here. A pair of members is compared in the methods that have both. The methods disagree on it if two put it in opposite orders, each by more than any stated margin, and it's otherwise too close to tell if one is within that margin. Signs are counted likewise. A percentage is null where the mean size is within the margin. Agreement between methods doesn't show that they're right.", "quantities": [{"quantity": "the isotropic hyperfine coupling of ²³Na, in MHz", "methods_and_checks": ["These are calculated by DFT in VASP, in HSE06, a dielectric-dependent PBE0, r²SCAN and PBEsol, all at HSE06's static structure, with no spin–orbit coupling. Even in the hybrids, a small isotropic part can be off by tens of per cent or more for that reason, as each record's tests on radicals show. Each cell has one k-point. For the same spin density a coupling goes as 1/S. Against measured couplings, HSE06's median error in size was 7% for nuclei other than transition-metal guests' own, which passed our check, and 39% for those, which missed it: d³ and d⁵ ions were too small, and the d⁷ and d⁸ ions of Co, Ni and Cu too large."], "members": [{"member": "Na_Al(+1) in wurtzite AlN", "note": "another state is close", "HSE06": -20.2, "DD-PBE0": -20.2, "r²SCAN": -17.5, "PBEsol": -13.0}, {"member": "Na_Al(+1) in α-Al₂O₃", "note": "another state is close", "HSE06": 11.5, "DD-PBE0": 13.8, "r²SCAN": 2.92, "PBEsol": 0.69}, {"member": "Na_Ga(+1) in wurtzite GaN", "note": "another state is close", "HSE06": -15.9, "DD-PBE0": -21.0, "r²SCAN": -18.3, "PBEsol": -13.6}], "agreement": {"margin": 1.0, "all methods": {"on_each_member's_sign": {"agree": 2, "disagree": 0, "too_close_to_tell": 1}, "on_each_pair's_order": {"agree": 2, "disagree": 0, "too_close_to_tell": 1}}, "DD-PBE0 against HSE06": {"on_each_member's_sign": {"agree": 3, "disagree": 0}, "on_each_pair's_order": {"agree": 2, "disagree": 0, "too_close_to_tell": 1}, "mean_difference": -0.933, "mean_absolute_difference_as_percent_of_the_mean_size": 15.5, "mean_absolute_difference_in_changes_between_members_as_percent_of_their_mean_size": 23.3}, "r²SCAN against HSE06": {"on_each_member's_sign": {"agree": 3, "disagree": 0}, "on_each_pair's_order": {"agree": 2, "disagree": 0, "too_close_to_tell": 1}, "mean_difference": -2.76, "mean_absolute_difference_as_percent_of_the_mean_size": 28.7, "mean_absolute_difference_in_changes_between_members_as_percent_of_their_mean_size": 35.6}, "PBEsol against HSE06": {"on_each_member's_sign": {"agree": 2, "disagree": 0, "too_close_to_tell": 1}, "on_each_pair's_order": {"agree": 2, "disagree": 0, "too_close_to_tell": 1}, "mean_difference": -0.437, "mean_absolute_difference_as_percent_of_the_mean_size": 42.7, "mean_absolute_difference_in_changes_between_members_as_percent_of_their_mean_size": 56.8}}}, {"quantity": "the net spin in the space that is nearer to the guest than to any other atom, in electrons", "methods_and_checks": ["These are calculated by DFT in VASP, in HSE06, a dielectric-dependent PBE0, r²SCAN and PBEsol, all at HSE06's static structure, with no spin–orbit coupling. Even in the hybrids, a small isotropic part can be off by tens of per cent or more for that reason, as each record's tests on radicals show. Each cell has one k-point. For the same spin density a coupling goes as 1/S. Against measured couplings, HSE06's median error in size was 7% for nuclei other than transition-metal guests' own, which passed our check, and 39% for those, which missed it: d³ and d⁵ ions were too small, and the d⁷ and d⁸ ions of Co, Ni and Cu too large."], "members": [{"member": "Na_Al(+1) in wurtzite AlN", "note": "another state is close", "HSE06": 0.077, "DD-PBE0": 0.077, "r²SCAN": 0.077, "PBEsol": 0.076}, {"member": "Na_Al(+1) in α-Al₂O₃", "note": "another state is close", "HSE06": 0.041, "DD-PBE0": 0.043, "r²SCAN": 0.035, "PBEsol": 0.034}, {"member": "Na_Ga(+1) in wurtzite GaN", "note": "another state is close", "HSE06": 0.071, "DD-PBE0": 0.067, "r²SCAN": 0.063, "PBEsol": 0.054}], "agreement": {"margin": 0.02, "all methods": {"on_each_member's_sign": {"agree": 3, "disagree": 0}, "on_each_pair's_order": {"agree": 1, "disagree": 0, "too_close_to_tell": 2}}, "DD-PBE0 against HSE06": {"on_each_member's_sign": {"agree": 3, "disagree": 0}, "on_each_pair's_order": {"agree": 2, "disagree": 0, "too_close_to_tell": 1}, "mean_difference": -0.000667, "mean_absolute_difference_as_percent_of_the_mean_size": 3.2, "mean_absolute_difference_in_changes_between_members_as_percent_of_their_mean_size": 16.7}, "r²SCAN against HSE06": {"on_each_member's_sign": {"agree": 3, "disagree": 0}, "on_each_pair's_order": {"agree": 2, "disagree": 0, "too_close_to_tell": 1}, "mean_difference": -0.00467, "mean_absolute_difference_as_percent_of_the_mean_size": 7.4, "mean_absolute_difference_in_changes_between_members_as_percent_of_their_mean_size": 22.2}, "PBEsol against HSE06": {"on_each_member's_sign": {"agree": 3, "disagree": 0}, "on_each_pair's_order": {"agree": 1, "disagree": 0, "too_close_to_tell": 2}, "mean_difference": -0.00833, "mean_absolute_difference_as_percent_of_the_mean_size": 13.2, "mean_absolute_difference_in_changes_between_members_as_percent_of_their_mean_size": 44.4}}}]}